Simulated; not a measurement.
{"formula": "AgGaSiSe4", "space_group": "I-4", "property": "orbital make-up of the electronic states", "method": {"name": "r²SCAN+rVV10, with Löwdin's projections of the states", "program": "our DFT code", "known_error": "In our tests on 61 crystals, our DFT code and VASP agreed within 0.05 eV on a centre and 1 point on a share nine times in ten, but another choice of orbitals often changes a share by 10 to 60% of itself, and typically moves a centre by 0.1 eV, or by 0.3 for an early metal's d and 0.7 for a metal's p."}, "notes": ["Our DFT code projects the states on free atoms' orbitals, made orthogonal by Löwdin's method, and our own script averages over energy, so counts and shares are approximate.", "A shell's centre is the mean energy of the middle 80% of its filled states, over all its element's atoms, and its marks are the means around their 10% and 90% points. Its count includes its share of the bonds, so a formally empty shell has one too.", "The shares of the highest filled and the lowest empty state are means over any states that are degenerate with them. Those within 0.3 eV can differ, since a flatter band nearby can outweigh that state.", "The rest of the states lies in shells that aren't named, such as most elements' outer s, or in no orbital, as between the atoms. At the lowest empty state it is so large that the named shells are a poor description. Most metals' empty p shells aren't projected on, so their neighbours' counts and shares take in part of that weight.", "These states are calculated without spin–orbit coupling, which would split Se 4p.", "The remaining notes are on the crystal's structure and ground state.", "r²SCAN+rVV10 puts Cu's and Ag's filled d levels too high, so such a compound's gap is typically 0.6 to 1.1 eV too narrow, and can close."], "values": {"filled_shells": {"Ag 4d": {"electrons_per_atom": 9.8, "centre_eV": -3.06, "lower_mark_eV": -4.1, "upper_mark_eV": -1.2}, "Ga 4s": {"electrons_per_atom": 1.0, "centre_eV": -7.3, "lower_mark_eV": -13.7, "upper_mark_eV": -4.0}, "Ga 4p": {"electrons_per_atom": 1.7, "centre_eV": null, "lower_mark_eV": null, "upper_mark_eV": -1.6}, "Si 3p": {"electrons_per_atom": 2.3, "centre_eV": null, "lower_mark_eV": null, "upper_mark_eV": -2.1}, "Se 4p": {"electrons_per_atom": 4.5, "centre_eV": -2.73, "lower_mark_eV": -5.9, "upper_mark_eV": -0.6}}, "shares_within_0.3_eV_of_the_valence_band_top_percent": {"Se 4p": 76, "Ag 4d": 18, "Ga 4p": 1, "Si 3p": 1, "the rest": 3}, "shares_within_0.3_eV_of_the_conduction_band_bottom_percent": {"Se 4p": 33, "Ga 4s": 24, "Si 3p": 4, "Ga 4p": 1, "the rest": 38}, "shares_of_the_highest_filled_state_percent": {"Se 4p": 78, "Ag 4d": 19, "Ga 4p": 1, "the rest": 3}, "shares_of_the_lowest_empty_state_percent": {"Se 4p": 28, "Ga 4s": 20, "the rest": 52}}, "structure": {"cell": {"a": 5.749, "c": 10.253}, "sites": [["Ag", "2a", 0, 0, 0], ["Ga", "2c", 0, 0.5, 0.25], ["Si", "2b", 0, 0, 0.5], ["Se", "8g", 0.2146, 0.2336, 0.6346]], "relaxed_in": "r²SCAN+rVV10", "starting_structure": "a guess, made by putting other elements into a structure that a learned potential had relaxed, and scaling its cell"}, "ground_state": {"method": "r²SCAN+rVV10", "program": "our DFT code", "energy_above_hull_meV_per_atom": 0, "magnetic_order": "none"}, "notes_on_the_results": {"notes": ["Part of Ga 4p lies far down, among the s bands, which pull its lower mark down to −13.4 eV, and can pull its centre too, which comes out at −5.67 eV, so neither is given as a value.", "Part of Si 3p lies far down, among the s bands, which pull its lower mark down to −13.1 eV, and can pull its centre too, which comes out at −5.98 eV, so neither is given as a value.", "Energies are from the valence-band top, and states are counted down to −12 eV, or −17 for Ga 4s, Ga 4p, Si 3p and Se 4p. A shell may have gaps between its marks, so its centre is a mean and needn't be a level. Weight in a distant band can pull a mark far out, and the centre too."]}, "run_times": {"this_property": ["Our DFT code, r²SCAN+rVV10 single point with density of states (7 atoms, 5×5×5 k-mesh, 11×11×11 k-mesh for the density of states): 21 s on 16 vCPUs (AMD EPYC)."]}}